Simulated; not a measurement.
{"formula": "HfCrAs2", "space_group": "P-3m1", "property": "magnetocrystalline anisotropy and orbital moments", "method": {"name": "r²SCAN with spin–orbit coupling, in the projected form, by second variation, summed by tetrahedra", "program": "dft", "known_error": "On 20 ferromagnetic metals in our tests, given their measured structures and orders, it had the measured easy direction for 16 and the anisotropy constant within a factor of two for 10, but another order can reverse its sign. r²SCAN has no unique form for spins that can tilt. On 60 random magnets with small cells, in the DFT code but with smearing, older PAW data and coarser k-meshes, the spin–orbit part in its multicollinear form, which we trust less, differed from the projected form's by a median of 21%, and had the other sign for 6. In the projected form, second variation came within 10% of self-consistent runs for 56 of the 58 of those that had both."}, "notes": ["With so heavy an element, second variation can be a third off a self-consistent result.", "The anisotropy is for 0 K, and includes the dipolar energy. We haven't tested the orbital moments against measurements.", "The remaining notes are on the crystal's structure and ground state.", "r²SCAN can give a metal moments that are too large, or that the real one lacks, and can choose the wrong order."], "values": {"anisotropy_constant_MJ_per_m3": 1.77, "anisotropy_energy_meV_per_magnetic_atom": 0.82, "easy_axis": "c", "direction_is_clear_of_the_k_point_error": true, "orbital_moments_μB": {"spins along c": {"Cr": -0.019}, "spins along a": {"Cr": -0.003}}}, "structure": {"cell": {"a": 3.708, "c": 6.211}, "sites": [["Hf", "1a", 0, 0, 0], ["Cr", "1b", 0, 0, 0.5], ["As", "2d", "1/3", "2/3", 0.2709]], "relaxed_in": "r²SCAN", "starting_structure": "a guess, made by putting other elements into another crystal's structure, and relaxing or resizing it with learned potentials"}, "ground_state": {"method": "r²SCAN", "program": "dft", "energy_above_hull_meV_per_atom": 0, "magnetic_order": "antiferromagnetic"}, "notes_on_the_results": {"notes": ["In the calculated order, spins are parallel out to 3.71 Å, and opposed in all of the Cr–Cr pairs at 6.21 Å and in none at 6.42 Å. The real crystal's pattern can be another.", "Spin–orbit coupling is added to the collinear state by second variation. In r²SCAN the spin moments within atomic spheres are Cr ±3.03, As ±0.07 μB.", "The easy axis is c. Spins at right angles to it, along a, cost 0.82 meV per magnetic atom more, so K = 1.77 MJ/m³, to within about 0.02 from the k-points and how they are summed.", "In meV per magnetic atom, the energy along a less that along c is made of +0.91 from spin–orbit coupling in second variation with smearing, +0.00 from removing the smearing and −0.09 from the dipolar fields between the atoms (without a sample's shape). Half the change in each element's spin–orbit energy is Hf +0.69, Cr +0.12, As +0.08. That splits what two elements cause together equally between them, and would add up to the first part if second order were exact.", "Orbital moments are means over a site's atoms, projected on orthogonalised (Löwdin) atomic orbitals, in second variation, and positive where parallel to the atom's spin.", "The dipolar part is summed over the spin density of the run without spin–orbit coupling. It leaves out each atom's field on itself, taking an atom to be all the points that lie nearest to it.", "In its projected form, r²SCAN sees the spin density only along the direction that is being tested, so a tilt of the spins away from that direction has no exchange field.", "The finest k-mesh has 2,400 points. The directions' energies are summed on it by tetrahedra, which have no smearing but converge more slowly with the k-mesh. The density, the spin and orbital moments and the elements' shares have a Gaussian smearing of 0.1 eV. The PAW data and the cutoff, of 528 eV, are the defaults of the DFT code."]}, "run_times": {"this_property": ["r²SCAN single point (8 atoms, 300 k-points, spin-polarised): 17 s on 4 vCPUs (Intel Xeon).", "NumPy and SciPy, dipolar sum over the spin density: 4 s on 4 vCPUs (Intel Xeon).", "r²SCAN single point with force-theorem magnetic anisotropy, continued from the converged state (8 atoms, 300 k-points, 2,400-point k-mesh for the non-self-consistent bands, spin-polarised): 3.0 min on 4 vCPUs (Intel Xeon).", "Together these used 13 vCPU-minutes."]}}